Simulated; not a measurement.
{"material": "P6₃/mmc Nb₂GaC(10-10) on F-43m ScPdSb(110)", "family": "metals on semiconductors and insulators", "design": {"substrate": "ScPdSb", "film": "Nb2GaC", "fit": 1}, "method": "One abrupt interface between two stoichiometric slabs in vacuum, at 0 K, with the film strained to the substrate. Indices are on the axes of each space group's standard setting. Each crystal was relaxed beforehand in r²SCAN+rVV10 in VASP. The learned potential PET-MAD ranked its faces and endings, and with D3 chose the arrangement, and but for magnetic metals and some other magnets set the film's thinning and inner displacements and each slab's far face, which DFT holds as they are. r²SCAN+rVV10 in our DFT code (PAW, 480 eV, dipole correction) relaxed up to 6 Å on each side of the interface, and the same atoms of each slab alone, for up to three pairs of endings. The values are those of the pair with the highest work of separation less the cost of its two cuts, which is the potential's less what the bare slabs gain in DFT. Band edges are those of the unstrained bulk crystals in HSE06, plus any spin–orbit shift from r²SCAN in VASP, lined up by the atoms' potentials in each slab's middle, and followed to the interface along any field there.", "check_against_measurements": {"summary": "The barriers were compared with published measurements on 249 pairs, whatever face was measured and with a pair's two barriers related by its measured gap, and were 0.45 eV off for electrons and 0.53 for holes (root mean square), with the largest misses on wide gaps. Their differences between two substrates under one metal beat predicting none, though for electrons only narrowly without the gaps of over 5 eV, but those between two metals on one substrate didn't: they were 0.44 eV off against 0.38, though 70% of those measured at 0.2 eV or more had the right sign. The works were compared with those of 62 pairs, mostly from liquid drops on ceramics or glass and then raised by 28% (the median by which the solid metals' calculated surface energies exceed their liquids' measured surface tensions), and were 0.76 J/m² too high on average, most of all on nitrides, SiC and diamond, and their differences were worse than predicting none (1.04 against 0.54 J/m²). The dipole is unchecked. Where two metals' barriers were calculated to differ by 0.65 eV or more, the measured difference was typically a third of that, so a ranking of metals is the calculation's, and may not hold in real contacts. The 25 electron barriers that were calculated at 0.6 eV or less, with 1.5 eV or more for holes, were 0.5 eV too low on average. About a fifth of the library was added after this comparison: most of its magnets, ordered alloys and semimetals, every crystal of over 24 atoms, and those with Pr, Nd or a noble gas. Eleven electron barriers with those metals, seven of them Cr's, were then 0.77 eV off, or 0.43 without Cr on BN, which was 2.2 eV too low. Three more were stopped unfinished.", "properties": {"electron barrier": {"bar": "missed, with an error in a change of substrate of 0.63 eV, against a bar of 0.40 and 1.31 for predicting no change", "least_change_taken_as_resolved": "0.65 eV"}, "hole barrier": {"bar": "missed, with an error in a change of substrate of 0.80 eV, against a bar of 0.40 and 1.71 for predicting no change", "least_change_taken_as_resolved": "0.8 eV"}}, "failed": {"a barrier's change between two metals on one substrate": "an error of 0.44 eV, against a bar of 0.40 and 0.38 for predicting no change", "work of separation": "an error in a change of 1.04 J/m², against a bar of 0.45 and 0.54 for predicting no change"}}, "known_limit": "Against measurements of liquid metals on crystals with a gap, this method's works of separation did worse than predicting no change. They are those of ideal, clean faces, and can be many times the measured ones, above all on diamond, SiC and nitrides. Our DFT code often warns that a k-mesh, which is shifted off Γ, lacks the crystal's symmetry. For 107 bulk crystals with that warning, the HSE06 gaps were within 0.1 eV of VASP's. Its effect on the slabs is untested.", "warnings": ["Nothing tests how far the two crystals would react in time, or whether this interface could be grown. Other faces, endings or oxygen contents can give very different values."], "caution": "Some of these results are doubtful; see the notes after them.", "substrate": {"formula": "ScPdSb", "space_group": "F-43m", "lattice_lengths_A": [6.328, 6.328, 6.328], "face": "(110)", "cells_in_the_ending": 1, "outer_planes_before_relaxing": "ScPdSb, ScPdSb at 2.2 Å", "on_the_relaxed_bare_face": "each element's outermost atom lies at a depth of 0.0 Å for Sb, 0.3 Å for Sc and 0.3 Å for Pd", "hse06_gap_eV": 0.4, "r2scan_rvv10_gap_without_spin_orbit_coupling_eV": 0.33, "spin_orbit_coupling_included": true, "bare_ionisation_energy_eV": 3.98, "bare_electron_affinity_eV": 3.58}, "film": {"formula": "Nb2GaC", "space_group": "P6_3/mmc", "lattice_lengths_A": [3.126, 3.126, 13.54], "face": "(10-10)", "cells_in_the_ending": 1, "outer_planes_before_relaxing": "Ga, Nb₂ at 0.9 Å, C₂ at 1.8 Å, Nb₂Ga at 2.7 Å", "on_the_relaxed_bare_face": "each element's outermost atom lies at a depth of 0.0 Å for Ga, 1.0 Å for Nb and 1.5 Å for C", "note": "The lattice lengths are the unstrained crystal's, and the bare levels the strained film's.", "bare_work_function_eV": 4.15}, "fit": "2 cells of Nb₂GaC(10-10) on 3 of ScPdSb(110), with [1-210] along [001], in 84.9 Å² and 170 atoms; the film is strained by +1.2% and −0.9% in the plane and +0.3% along its normal", "values": {"electron_barrier_eV": 0.54, "hole_barrier_eV": -0.14, "work_of_separation_J_per_m2": 1.66, "shortest_distance_across_A": 2.68, "interface_dipole_eV": 0.03}, "standard_errors": {"electron_barrier_eV": 0.2, "hole_barrier_eV": 0.2, "interface_dipole_eV": 0.2}, "definitions": {"electron_barrier_eV": "The substrate's conduction edge less the Fermi level.", "hole_barrier_eV": "The Fermi level less the substrate's valence edge.", "work_of_separation_J_per_m2": "The energy to part the interface into two relaxed slabs, with the film still strained.", "shortest_distance_across_A": "The shortest distance between an atom of the substrate and one of the film.", "interface_dipole_eV": "How far joining raises the film's levels against the substrate's, from where a common vacuum level puts them.", "standard_errors": "Rough allowances for tied endings, a field in a slab, charge in r²SCAN's bands or a semimetal's gap on the k-mesh. They aren't statistical, and leave out the method's own error."}, "search": ["the learned potential PET-MAD, with D3's dispersion, relaxed 32 placings, and has a work of separation of 1.96 J/m² for this one", "ScPdSb ends, before relaxing and in one cell of its face, in ScPdSb, ScPdSb at 2.2 Å", "Nb₂GaC ends, before relaxing and in one cell of its face, in Ga, Nb₂ at 0.9 Å, C₂ at 1.8 Å, Nb₂Ga at 2.7 Å"], "other_endings": [], "bonding": "shortest distance across 2.68 Å (C–Sc, the film's atom first); contacts within 1.17 times their covalent radii and 0.7 Å of both atoms' shortest: C–Sc 2.4 per nm² at 2.68 Å, Nb–Pd 4.7 per nm² at 2.70–2.92 Å, Ga–Sc 1.2 per nm² at 2.81 Å, Ga–Sb 1.2 per nm² at 2.90 Å, Nb–Sb 4.7 per nm² at 2.92–3.26 Å, Nb–Sc 4.7 per nm² at 3.15–3.27 Å", "structure": {"cell_A": [[0.0, 6.328, 0.0], [-13.424, 0.0, 0.0], [0.0, 0.0, 50.4]], "symbols": "Sc Pd Sb Sc Pd Sb Sc Pd Sb Sc Pd Sb Sc Pd Sb Sc Pd Sb Sc Pd Sb Sc Pd Sb Sc Pd Sb Sc Pd Sb Sc Pd Sb Sc Pd Sb Sc Pd Sb Sc Pd Sb Sc Pd Sb Sc Pd Sb Sc Pd Sb Sc Pd Sb Sc Pd Sb Sc Pd Sb Sc Pd Sb Sc Pd Sb Sc Pd Sb Sc Pd Sb Sc Pd Sb Sc Pd Sb Sc Pd Sb Sc Pd Sb Sc Pd Sb Sc Pd Sb Ga Nb Nb C C Nb Nb Ga Nb Nb Ga C C Nb Nb Ga Nb Nb Ga C C Nb Nb Ga Nb Nb Ga C C Nb Nb Ga Nb Nb Ga C C Nb Nb Ga Ga Nb Nb C C Nb Nb Ga Nb Nb Ga C C Nb Nb Ga Nb Nb Ga C C Nb Nb Ga Nb Nb Ga C C Nb Nb Ga Nb Nb Ga C C Nb Nb Ga", "substrate_atoms": 90, "positions_from_the_learned_potential_A": [[-6.71, 3.11, 7.76], [-8.94, 1.5, 7.74], [-6.7, 6.23, 7.47], [-8.95, 6.32, 9.83], [-6.71, 4.74, 9.89], [-8.95, 3.17, 9.86], [-6.71, 3.16, 12.1], [-8.95, 1.58, 12.1], [-6.71, 0.0, 12.1], [-8.95, 0.0, 14.34], [-6.71, 4.75, 14.34], [-8.95, 3.16, 14.34], [-6.71, 3.16, 16.57], [-8.95, 1.58, 16.57], [-6.71, 0.0, 16.57], [-8.95, 0.0, 18.81], [-6.71, 4.75, 18.81], [-8.95, 3.16, 18.81], [-6.71, 3.16, 21.05], [-8.95, 1.58, 21.05], [-6.71, 0.0, 21.05], [-8.98, 0.01, 23.31], [-6.75, 4.73, 23.25], [-8.99, 3.16, 23.29], [-6.75, 3.1, 25.4], [-8.99, 1.59, 25.55], [-6.76, 0.01, 25.45], [-8.86, 0.23, 28.05], [-6.69, 4.72, 27.55], [-8.98, 3.26, 27.73], [-2.23, 3.11, 7.76], [-4.47, 1.5, 7.74], [-2.23, 6.23, 7.47], [-4.47, 6.32, 9.83], [-2.24, 4.74, 9.89], [-4.47, 3.17, 9.86], [-2.24, 3.16, 12.1], [-4.47, 1.58, 12.1], [-2.24, 0.0, 12.1], [-4.47, 0.0, 14.34], [-2.24, 4.75, 14.34], [-4.47, 3.16, 14.34], [-2.24, 3.16, 16.57], [-4.47, 1.58, 16.57], [-2.24, 0.0, 16.57], [-4.47, 0.0, 18.81], [-2.24, 4.75, 18.81], [-4.47, 3.16, 18.81], [-2.24, 3.16, 21.05], [-4.47, 1.58, 21.05], [-2.24, 0.0, 21.05], [-4.47, 6.29, 23.2], [-2.2, 4.73, 23.25], [-4.48, 3.2, 23.21], [-2.2, 3.1, 25.4], [-4.48, 1.54, 25.31], [-2.2, 0.01, 25.45], [-4.48, 0.04, 27.54], [-2.26, 4.72, 27.55], [-4.48, 3.13, 27.48], [-11.18, 3.11, 7.76], [-13.42, 1.5, 7.74], [-11.18, 6.23, 7.47], [-13.42, 6.32, 9.83], [-11.19, 4.74, 9.89], [-13.42, 3.17, 9.86], [-11.19, 3.16, 12.1], [0.0, 1.58, 12.1], [-11.19, 0.0, 12.1], [-13.42, 0.0, 14.34], [-11.19, 4.75, 14.34], [0.0, 3.16, 14.34], [-11.19, 3.16, 16.57], [0.0, 1.58, 16.57], [-11.19, 0.0, 16.57], [0.0, 0.0, 18.81], [-11.19, 4.75, 18.81], [-13.42, 3.16, 18.81], [-11.19, 3.16, 21.05], [-13.42, 1.58, 21.05], [-11.19, 0.0, 21.05], [-13.39, 0.01, 23.31], [-11.19, 4.78, 23.36], [-13.39, 3.16, 23.29], [-11.19, 3.25, 25.68], [-13.39, 1.58, 25.55], [-11.19, 0.02, 25.72], [-0.09, 0.23, 28.05], [-11.19, 4.94, 28.07], [-13.4, 3.26, 27.73], [-11.2, 4.19, 42.93], [-13.31, 2.6, 42.03], [-9.09, 2.6, 42.03], [-7.74, 4.18, 41.49], [-1.24, 4.19, 41.49], [-2.31, 2.6, 40.48], [-6.67, 2.6, 40.47], [-11.2, 2.6, 40.32], [-13.37, 1.02, 39.54], [-9.02, 1.02, 39.54], [-4.49, 1.03, 39.62], [-7.78, 2.6, 38.65], [-1.19, 2.6, 38.65], [-2.37, 4.19, 37.75], [-6.61, 4.18, 37.75], [-11.2, 4.19, 37.77], [-13.35, 2.62, 36.87], [-9.05, 2.58, 36.87], [-4.49, 2.61, 36.88], [-7.84, 4.18, 35.97], [-1.13, 4.18, 35.97], [-2.34, 2.58, 35.07], [-6.64, 2.62, 35.06], [-11.2, 2.6, 35.06], [-13.32, 1.01, 34.18], [-9.08, 1.02, 34.18], [-4.48, 0.87, 34.41], [-7.94, 2.6, 33.26], [-1.03, 2.6, 33.26], [-2.31, 4.16, 32.41], [-6.66, 4.17, 32.42], [-11.2, 4.14, 32.27], [-13.35, 2.59, 31.41], [-9.04, 2.6, 31.4], [-4.49, 2.56, 32.62], [-8.01, 0.97, 30.34], [-0.96, 0.97, 30.34], [-2.13, 2.66, 29.58], [-6.84, 2.66, 29.58], [-4.49, 1.29, 30.08], [-11.2, 1.02, 42.93], [-13.31, 5.77, 42.03], [-9.09, 5.77, 42.03], [-7.74, 1.02, 41.49], [-1.24, 1.02, 41.49], [-2.31, 5.77, 40.48], [-6.67, 5.76, 40.47], [-11.2, 5.76, 40.32], [-13.37, 4.18, 39.54], [-9.02, 4.18, 39.54], [-4.49, 4.19, 39.62], [-7.78, 5.76, 38.65], [-1.19, 5.77, 38.65], [-2.37, 1.02, 37.75], [-6.61, 1.01, 37.75], [-11.2, 1.02, 37.77], [-13.35, 5.78, 36.87], [-9.05, 5.74, 36.87], [-4.49, 5.77, 36.88], [-7.84, 1.02, 35.97], [-1.13, 1.02, 35.97], [-2.34, 5.74, 35.07], [-6.64, 5.79, 35.06], [-11.2, 5.77, 35.06], [-13.31, 4.18, 34.19], [-9.08, 4.19, 34.18], [-4.49, 4.32, 34.4], [-7.91, 5.77, 33.25], [-1.06, 5.76, 33.25], [-2.26, 1.03, 32.34], [-6.71, 1.03, 32.34], [-11.2, 1.06, 32.32], [-13.31, 5.75, 31.43], [-9.08, 5.76, 31.43], [-4.49, 5.84, 31.99], [-7.92, 4.22, 30.55], [-1.05, 4.21, 30.56], [-2.46, 5.79, 30.02], [-6.51, 5.79, 30.02], [-4.48, 3.92, 30.38]], "relaxed_positions_A": [[-6.71, 3.11, 7.76], [-8.94, 1.5, 7.74], [-6.7, 6.23, 7.47], [-8.95, 6.32, 9.83], [-6.71, 4.74, 9.89], [-8.95, 3.17, 9.86], [-6.71, 3.16, 12.1], [-8.95, 1.58, 12.1], [-6.71, 0.0, 12.1], [-8.95, 0.0, 14.34], [-6.71, 4.75, 14.34], [-8.95, 3.16, 14.34], [-6.71, 3.16, 16.57], [-8.95, 1.58, 16.57], [-6.71, 0.0, 16.57], [-8.95, 0.0, 18.81], [-6.71, 4.75, 18.81], [-8.95, 3.16, 18.81], [-6.71, 3.16, 21.05], [-8.95, 1.58, 21.05], [-6.71, 0.0, 21.05], [-8.98, -0.0, 23.32], [-6.75, 4.73, 23.24], [-8.99, 3.15, 23.29], [-6.75, 3.11, 25.42], [-8.98, 1.57, 25.56], [-6.75, -0.01, 25.46], [-8.87, 0.2, 28.03], [-6.69, 4.74, 27.6], [-8.96, 3.26, 27.74], [-2.23, 3.11, 7.76], [-4.47, 1.5, 7.74], [-2.23, 6.23, 7.47], [-4.47, 6.32, 9.83], [-2.24, 4.74, 9.89], [-4.47, 3.17, 9.86], [-2.24, 3.16, 12.1], [-4.47, 1.58, 12.1], [-2.24, 0.0, 12.1], [-4.47, 0.0, 14.34], [-2.24, 4.75, 14.34], [-4.47, 3.16, 14.34], [-2.24, 3.16, 16.57], [-4.47, 1.58, 16.57], [-2.24, 0.0, 16.57], [-4.47, 0.0, 18.81], [-2.24, 4.75, 18.81], [-4.47, 3.16, 18.81], [-2.24, 3.16, 21.05], [-4.47, 1.58, 21.05], [-2.24, 0.0, 21.05], [-4.48, 6.27, 23.2], [-2.2, 4.73, 23.24], [-4.48, 3.18, 23.22], [-2.2, 3.11, 25.42], [-4.48, 1.51, 25.31], [-2.2, -0.01, 25.46], [-4.48, -0.0, 27.58], [-2.27, 4.74, 27.6], [-4.48, 3.1, 27.44], [-11.18, 3.11, 7.76], [-13.42, 1.5, 7.74], [-11.18, 6.23, 7.47], [-13.42, 6.32, 9.83], [-11.19, 4.74, 9.89], [-13.42, 3.17, 9.86], [-11.19, 3.16, 12.1], [0.0, 1.58, 12.1], [-11.19, 0.0, 12.1], [-13.42, 0.0, 14.34], [-11.19, 4.75, 14.34], [0.0, 3.16, 14.34], [-11.19, 3.16, 16.57], [0.0, 1.58, 16.57], [-11.19, 0.0, 16.57], [0.0, 0.0, 18.81], [-11.19, 4.75, 18.81], [-13.42, 3.16, 18.81], [-11.19, 3.16, 21.05], [-13.42, 1.58, 21.05], [-11.19, 0.0, 21.05], [-13.39, -0.0, 23.32], [-11.19, 4.76, 23.35], [-13.38, 3.15, 23.3], [-11.19, 3.22, 25.68], [-13.4, 1.57, 25.56], [-11.19, 0.01, 25.69], [-0.09, 0.2, 28.03], [-11.19, 4.92, 28.0], [-13.42, 3.26, 27.75], [-11.2, 4.23, 42.98], [-13.31, 2.65, 42.08], [-9.09, 2.64, 42.08], [-7.73, 4.22, 41.54], [-1.23, 4.23, 41.54], [-2.31, 2.65, 40.53], [-6.66, 2.64, 40.53], [-11.2, 2.64, 40.38], [-13.37, 1.06, 39.59], [-9.02, 1.06, 39.59], [-4.49, 1.07, 39.67], [-7.78, 2.64, 38.7], [-1.19, 2.64, 38.7], [-2.36, 4.23, 37.8], [-6.6, 4.22, 37.8], [-11.2, 4.23, 37.83], [-13.34, 2.66, 36.92], [-9.04, 2.62, 36.92], [-4.49, 2.65, 36.93], [-7.84, 4.22, 36.02], [-1.13, 4.22, 36.02], [-2.33, 2.62, 35.12], [-6.63, 2.66, 35.11], [-11.2, 2.64, 35.11], [-13.31, 1.05, 34.23], [-9.09, 1.06, 34.23], [-4.48, 0.98, 34.46], [-7.94, 2.65, 33.32], [-1.03, 2.64, 33.32], [-2.3, 4.19, 32.47], [-6.66, 4.2, 32.47], [-11.2, 4.19, 32.31], [-13.31, 2.64, 31.48], [-9.08, 2.64, 31.48], [-4.48, 2.61, 32.48], [-8.03, 1.04, 30.43], [-0.94, 1.04, 30.43], [-2.13, 2.68, 29.65], [-6.84, 2.68, 29.65], [-4.48, 1.34, 30.05], [-11.2, 1.06, 42.98], [-13.31, 5.81, 42.08], [-9.09, 5.81, 42.08], [-7.73, 1.06, 41.54], [-1.23, 1.06, 41.54], [-2.31, 5.81, 40.53], [-6.66, 5.8, 40.53], [-11.2, 5.8, 40.38], [-13.37, 4.23, 39.59], [-9.02, 4.22, 39.59], [-4.49, 4.23, 39.67], [-7.78, 5.8, 38.7], [-1.19, 5.81, 38.7], [-2.36, 1.06, 37.8], [-6.6, 1.06, 37.8], [-11.2, 1.06, 37.83], [-13.34, 5.82, 36.92], [-9.04, 5.78, 36.92], [-4.49, 5.81, 36.93], [-7.84, 1.06, 36.02], [-1.13, 1.06, 36.02], [-2.33, 5.78, 35.12], [-6.63, 5.83, 35.11], [-11.2, 5.81, 35.11], [-13.3, 4.22, 34.24], [-9.09, 4.23, 34.24], [-4.48, 4.29, 34.46], [-7.91, 5.8, 33.3], [-1.06, 5.79, 33.3], [-2.26, 1.06, 32.4], [-6.71, 1.07, 32.4], [-11.2, 1.09, 32.33], [-13.28, 5.79, 31.48], [-9.11, 5.79, 31.48], [-4.48, 5.85, 32.05], [-7.93, 4.24, 30.63], [-1.03, 4.23, 30.63], [-2.41, 5.85, 30.06], [-6.55, 5.85, 30.06], [-4.48, 4.05, 30.19]], "largest_force_eV_per_A": 0.036}, "notes_on_the_results": {"warnings": ["The Fermi level has reached r²SCAN's own valence band, whose carriers hold it back, so the barriers are less sure. The edges are read just behind the relaxed atoms.", "A negative barrier's size isn't reliable, since the edges were corrected after the charge had settled, and the k-mesh misses the band's extremum. It means that there is little or no barrier, and that the other is about the gap.", "The joined cell has rearranged, moving an atom of Ga in Nb₂GaC by 1.4 Å, and another search could end elsewhere."]}, "run_times": ["structure search with the learned potential PET-MAD and D3 (170 atoms): 243 s on 16 vCPUs (AMD EPYC).", "r²SCAN+rVV10 potentials and edges of a bulk crystal in our DFT code (3 atoms): 10 s on 16 vCPUs (Intel Xeon).", "HSE06 band edges of a bulk crystal in our DFT code (3 atoms): 9 s on 16 vCPUs (AMD EPYC).", "r²SCAN+rVV10 relaxation of a slab in our DFT code, 3 runs (80 to 170 atoms): 132 to 815 s each on 16 vCPUs (AMD EPYC).", "r²SCAN+rVV10 single point of a slab in our DFT code (170 atoms): 596 s on 60 vCPUs (AMD EPYC).", "r²SCAN+rVV10 single point of a slab in our DFT code, 2 runs (80 to 90 atoms): 134 to 227 s each on 16 vCPUs (AMD EPYC)."]}